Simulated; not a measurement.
{"material": "Fm-3m KCl(100) on Pnma LaAsTe(101)", "family": "junctions of semiconductors and insulators", "design": {"substrate": "LaAsTe", "film": "KCl", "fit": 1}, "method": "One abrupt interface between two stoichiometric slabs in vacuum, at 0 K, with the film strained to the substrate. Indices are on the axes of each space group's standard setting. Each crystal was relaxed beforehand in r²SCAN+rVV10 in VASP. The learned potential PET-MAD ranked its faces and endings, and with D3 chose the arrangement, and but for magnetic metals and some other magnets set the film's thinning and inner displacements and each slab's far face, which DFT holds as they are. r²SCAN+rVV10 in our DFT code (PAW, 480 eV, dipole correction) relaxed up to 6 Å on each side of the interface, and the same atoms of each slab alone, for up to three pairs of endings. The values are those of the pair with the highest work of separation less the cost of its two cuts, which is the potential's less what the bare slabs gain in DFT. Band edges are those of the unstrained bulk crystals in HSE06, plus any spin–orbit shift from r²SCAN in VASP, lined up by the atoms' potentials in each slab's middle, and followed to the interface along any field there.", "check_against_measurements": {"summary": "The valence offsets were compared with published measurements on 103 pairs, whatever face was measured, and the conduction offsets on 40, many of them derived from measured gaps. They were 0.91 and 0.93 eV off (root mean square). Half of the valence offsets were within 0.38 eV, but 19 missed by over 1 eV, and the worst by 3.9 eV. Sorted afterwards, those with a face that is said to be made neutral by a partly filled plane, or with a warning of a field, did no better than predicting no change, and those with a gap of over 6 eV were about 1.2 eV off. The work and the dipole are unchecked. About a fifth of the library was added after this comparison: most of its magnets, ordered alloys and semimetals, every crystal of over 24 atoms, and those with Pr, Nd or a noble gas.", "properties": {"valence offset": {"bar": "missed, with a mean error in a change of 0.92 eV, against a bar of 0.35 and 1.76 for predicting no change", "least_change_taken_as_resolved": "0.95 eV"}, "conduction offset": {"bar": "missed, with a mean error in a change of 0.70 eV, against a bar of 0.35 and 1.42 for predicting no change", "least_change_taken_as_resolved": "0.95 eV"}}}, "known_limit": "Our DFT code often warns that a k-mesh, which is shifted off Γ, lacks the crystal's symmetry. For 107 bulk crystals with that warning, the HSE06 gaps were within 0.1 eV of VASP's. Its effect on the slabs is untested.", "warnings": ["Spin–orbit coupling may close or invert LaAsTe's gap, which these edges don't allow for, so they may be out by a few tenths of an eV.", "Nothing tests how far the two crystals would react in time, or whether this interface could be grown. Other faces, endings or oxygen contents can give very different values."], "caution": "Some of these results are doubtful; see the notes after them.", "substrate": {"formula": "LaAsTe", "space_group": "Pnma", "lattice_lengths_A": [7.898, 4.183, 10.36], "face": "(101)", "cells_in_the_ending": 1, "outer_planes_before_relaxing": "LaTe, Te at 1.2 Å, LaAs at 2.0 Å, As at 2.5 Å", "on_the_relaxed_bare_face": "each element's outermost atom lies at a depth of 0.0 Å for Te, 0.4 Å for La and 2.1 Å for As", "hse06_gap_eV": 0.46, "r2scan_rvv10_gap_without_spin_orbit_coupling_eV": 0.27, "spin_orbit_coupling_included": true, "bare_ionisation_energy_eV": 4.19, "bare_electron_affinity_eV": 3.74}, "film": {"formula": "KCl", "space_group": "Fm-3m", "lattice_lengths_A": [6.24, 6.24, 6.24], "face": "(100)", "cells_in_the_ending": 1, "outer_planes_before_relaxing": "KCl, KCl at 3.1 Å", "on_the_relaxed_bare_face": "each element's outermost atom lies at a depth of 0.0 Å for Cl and 0.0 Å for K", "note": "The lattice lengths are the unstrained crystal's, and the bare levels the strained film's.", "hse06_gap_eV": 6.59, "r2scan_rvv10_gap_without_spin_orbit_coupling_eV": 5.81, "spin_orbit_coupling_included": false, "bare_ionisation_energy_eV": 7.18, "bare_electron_affinity_eV": 0.58}, "fit": "8 cells of KCl(100) on 3 of LaAsTe(101), with [010] along [010], in 163.5 Å² and 240 atoms; the film is strained by +4.4% and +0.6% in the plane and −0.4% along its normal", "values": {"valence_offset_eV": -3.74, "conduction_offset_eV": 2.4, "work_of_separation_J_per_m2": 0.39, "shortest_distance_across_A": 2.94, "interface_dipole_eV": -0.76, "alignment": "straddling (type I), with the lower conduction edge in LaAsTe and the higher valence edge in LaAsTe"}, "standard_errors": {}, "definitions": {"valence_offset_eV": "The film's valence edge less the substrate's.", "conduction_offset_eV": "The film's conduction edge less the substrate's.", "work_of_separation_J_per_m2": "The energy to part the interface into two relaxed slabs, with the film still strained.", "shortest_distance_across_A": "The shortest distance between an atom of the substrate and one of the film.", "interface_dipole_eV": "How far joining raises the film's levels against the substrate's, from where a common vacuum level puts them."}, "search": ["the learned potential PET-MAD, with D3's dispersion, relaxed 32 placings, and has a work of separation of 0.40 J/m² for this one", "LaAsTe ends, before relaxing and in one cell of its face, in LaTe, Te at 1.2 Å, LaAs at 2.0 Å, As at 2.5 Å", "KCl ends, before relaxing and in one cell of its face, in KCl, KCl at 3.1 Å"], "other_endings": [], "bonding": "shortest distance across 2.94 Å (Cl–La, the film's atom first); contacts within 1.17 times their covalent radii and 0.7 Å of both atoms' shortest: Cl–La 3.1 per nm² at 2.94–3.01 Å, K–Te 5.5 per nm² at 3.32–3.97 Å, K–As 0.6 per nm² at 3.62 Å", "structure": {"cell_A": [[12.55, 0.0, 0.0], [0.0, 13.027, 0.0], [0.0, 0.0, 56.0]], "symbols": "Te La Te As La As As La As Te La Te Te La Te As La As As La As Te La Te Te La Te As La As As La As Te La Te Te La Te As La As As La As Te La Te Te La Te As La As As La As Te La Te Te La Te As La As As La As Te La Te Te La Te As La As As La As Te La Te Te La Te As La As As La As Te La Te Te La Te As La As As La As Te La Te Te La Te As La As As La As Te La Te Te La Te As La As As La As Te La Te Te La Te As La As As La As Te La Te K Cl K Cl K Cl K Cl K Cl K Cl K Cl K Cl K Cl K Cl K Cl K Cl K Cl K Cl K Cl K Cl K Cl K Cl K Cl K Cl K Cl K Cl K Cl K Cl K Cl K Cl K Cl K Cl K Cl K Cl K Cl K Cl K Cl K Cl K Cl K Cl K Cl K Cl K Cl K Cl K Cl K Cl K Cl K Cl K Cl K Cl K Cl K Cl", "substrate_atoms": 144, "positions_from_the_learned_potential_A": [[3.12, 1.3, 6.68], [1.03, 3.66, 7.21], [1.06, 6.74, 7.92], [3.13, 10.32, 8.74], [1.04, 12.83, 8.78], [3.12, 4.44, 9.31], [1.04, 2.94, 9.99], [3.14, 7.63, 10.22], [1.04, 10.19, 10.27], [3.14, 0.51, 11.15], [3.14, 3.69, 12.28], [1.05, 6.17, 12.34], [3.14, 9.54, 13.07], [1.05, 12.01, 13.13], [1.05, 2.14, 14.23], [3.14, 5.56, 15.05], [1.05, 8.07, 15.09], [3.14, 12.71, 15.53], [1.05, 11.23, 16.16], [3.14, 2.85, 16.6], [1.05, 5.35, 16.64], [3.14, 8.78, 17.46], [3.14, 11.93, 18.56], [1.05, 1.38, 18.62], [3.14, 4.75, 19.35], [1.05, 7.22, 19.41], [1.05, 10.38, 20.51], [3.14, 0.77, 21.33], [1.05, 3.28, 21.37], [3.14, 7.92, 21.81], [1.05, 6.44, 22.44], [3.14, 11.09, 22.89], [1.05, 0.56, 22.92], [3.14, 3.99, 23.74], [3.14, 7.14, 24.84], [1.05, 9.62, 24.9], [3.14, 12.99, 25.63], [1.05, 2.43, 25.69], [1.06, 5.61, 26.77], [3.13, 8.99, 27.7], [1.05, 11.56, 27.81], [3.14, 3.14, 28.06], [1.02, 1.67, 28.71], [3.18, 6.3, 29.08], [1.05, 8.83, 29.24], [3.18, 12.35, 30.14], [3.09, 2.42, 30.99], [1.05, 4.96, 31.05], [7.31, 1.3, 6.68], [5.21, 3.66, 7.21], [5.24, 6.74, 7.92], [7.31, 10.32, 8.74], [5.22, 12.83, 8.78], [7.3, 4.44, 9.31], [5.22, 2.94, 9.99], [7.33, 7.63, 10.22], [5.22, 10.19, 10.27], [7.32, 0.51, 11.15], [7.32, 3.69, 12.28], [5.23, 6.17, 12.34], [7.32, 9.54, 13.07], [5.23, 12.01, 13.13], [5.23, 2.14, 14.23], [7.32, 5.56, 15.05], [5.23, 8.07, 15.09], [7.32, 12.71, 15.53], [5.23, 11.23, 16.16], [7.32, 2.85, 16.6], [5.23, 5.35, 16.64], [7.32, 8.78, 17.46], [7.32, 11.93, 18.56], [5.23, 1.38, 18.62], [7.32, 4.75, 19.35], [5.23, 7.22, 19.41], [5.23, 10.38, 20.51], [7.32, 0.77, 21.33], [5.23, 3.28, 21.37], [7.32, 7.92, 21.81], [5.23, 6.44, 22.44], [7.32, 11.09, 22.89], [5.23, 0.56, 22.92], [7.32, 3.99, 23.74], [7.32, 7.14, 24.84], [5.23, 9.62, 24.9], [7.32, 12.99, 25.63], [5.23, 2.43, 25.69], [5.24, 5.61, 26.76], [7.31, 8.98, 27.7], [5.23, 11.53, 27.76], [7.31, 3.15, 27.96], [5.18, 1.68, 28.67], [7.32, 6.31, 29.09], [5.23, 8.83, 29.24], [7.28, 12.23, 30.12], [7.34, 2.31, 30.78], [5.3, 4.86, 31.11], [11.49, 1.3, 6.68], [9.4, 3.66, 7.21], [9.42, 6.74, 7.92], [11.49, 10.32, 8.74], [9.41, 12.83, 8.78], [11.49, 4.44, 9.31], [9.4, 2.94, 9.99], [11.51, 7.63, 10.22], [9.4, 10.19, 10.27], [11.5, 0.51, 11.15], [11.5, 3.69, 12.28], [9.41, 6.17, 12.34], [11.5, 9.54, 13.07], [9.41, 12.01, 13.13], [9.41, 2.14, 14.23], [11.5, 5.56, 15.05], [9.41, 8.07, 15.09], [11.5, 12.71, 15.53], [9.41, 11.23, 16.16], [11.5, 2.85, 16.6], [9.41, 5.35, 16.64], [11.5, 8.78, 17.46], [11.5, 11.93, 18.56], [9.41, 1.38, 18.62], [11.5, 4.75, 19.35], [9.41, 7.22, 19.41], [9.41, 10.38, 20.51], [11.5, 0.77, 21.33], [9.41, 3.28, 21.37], [11.5, 7.92, 21.81], [9.41, 6.44, 22.44], [11.5, 11.09, 22.89], [9.41, 0.56, 22.92], [11.5, 3.99, 23.74], [11.5, 7.14, 24.84], [9.41, 9.62, 24.9], [11.5, 12.99, 25.63], [9.41, 2.43, 25.69], [9.41, 5.61, 26.76], [11.5, 9.01, 27.72], [9.4, 11.54, 27.79], [11.51, 3.13, 28.07], [9.49, 1.66, 28.69], [11.49, 6.31, 29.06], [9.4, 8.83, 29.25], [11.47, 12.42, 30.12], [11.58, 2.5, 31.03], [9.4, 4.86, 31.06], [4.69, 10.1, 49.3], [4.69, 0.33, 49.32], [4.7, 0.34, 46.21], [4.68, 10.1, 46.21], [4.69, 10.1, 43.1], [4.69, 0.33, 43.1], [4.69, 0.33, 39.99], [4.69, 10.1, 39.99], [4.68, 10.06, 36.81], [4.72, 0.26, 36.75], [5.05, 12.85, 33.54], [4.68, 10.0, 33.7], [10.96, 10.1, 49.3], [10.96, 0.33, 49.32], [10.97, 0.34, 46.21], [10.96, 10.1, 46.21], [10.96, 10.1, 43.1], [10.96, 0.33, 43.1], [10.96, 0.33, 39.99], [10.96, 10.1, 39.99], [10.97, 10.05, 36.82], [10.97, 0.3, 36.82], [10.82, 13.01, 33.79], [10.97, 10.03, 33.7], [1.55, 6.84, 49.3], [1.55, 10.1, 49.32], [1.56, 10.11, 46.21], [1.55, 6.84, 46.21], [1.55, 6.84, 43.1], [1.55, 10.1, 43.1], [1.55, 10.1, 39.99], [1.55, 6.84, 39.99], [1.55, 7.08, 36.97], [1.55, 10.23, 36.9], [1.49, 10.07, 32.63], [1.55, 7.23, 33.98], [4.69, 3.59, 49.3], [4.69, 6.84, 49.32], [4.7, 6.85, 46.21], [4.68, 3.58, 46.21], [4.69, 3.59, 43.1], [4.69, 6.84, 43.1], [4.69, 6.84, 39.99], [4.69, 3.59, 39.99], [4.66, 3.47, 36.91], [4.68, 6.7, 36.84], [4.65, 7.06, 33.76], [4.16, 2.69, 33.73], [7.83, 6.84, 49.3], [7.83, 10.1, 49.32], [7.84, 10.11, 46.21], [7.82, 6.84, 46.21], [7.82, 6.84, 43.1], [7.82, 10.1, 43.1], [7.82, 10.1, 39.99], [7.82, 6.84, 39.99], [7.82, 7.05, 36.95], [7.83, 10.25, 36.81], [7.9, 9.96, 32.84], [7.79, 7.18, 33.93], [10.96, 3.59, 49.3], [10.96, 6.84, 49.32], [10.97, 6.85, 46.21], [10.96, 3.58, 46.21], [10.96, 3.59, 43.1], [10.96, 6.84, 43.1], [10.96, 6.84, 39.99], [10.96, 3.59, 39.99], [10.93, 3.53, 36.96], [10.96, 6.75, 36.81], [10.97, 6.95, 33.67], [11.0, 3.24, 33.88], [1.55, 0.33, 49.3], [1.55, 3.58, 49.32], [1.56, 3.6, 46.21], [1.55, 0.33, 46.21], [1.55, 0.33, 43.1], [1.55, 3.59, 43.1], [1.55, 3.59, 39.99], [1.55, 0.33, 39.99], [1.58, 0.31, 36.9], [1.53, 3.52, 37.03], [1.41, 4.16, 34.22], [1.06, 1.28, 32.78], [7.83, 0.33, 49.3], [7.83, 3.58, 49.32], [7.84, 3.6, 46.21], [7.82, 0.33, 46.21], [7.82, 0.33, 43.1], [7.82, 3.59, 43.1], [7.82, 3.59, 39.99], [7.82, 0.33, 39.99], [7.83, 0.37, 36.9], [7.78, 3.62, 36.93], [7.79, 4.23, 34.04], [7.89, 1.2, 33.43]], "relaxed_positions_A": [[3.12, 1.3, 6.68], [1.03, 3.66, 7.21], [1.06, 6.74, 7.92], [3.13, 10.32, 8.74], [1.04, 12.83, 8.78], [3.12, 4.44, 9.31], [1.04, 2.94, 9.99], [3.14, 7.63, 10.22], [1.04, 10.19, 10.27], [3.14, 0.51, 11.15], [3.14, 3.69, 12.28], [1.05, 6.17, 12.34], [3.14, 9.54, 13.07], [1.05, 12.01, 13.13], [1.05, 2.14, 14.23], [3.14, 5.56, 15.05], [1.05, 8.07, 15.09], [3.14, 12.71, 15.53], [1.05, 11.23, 16.16], [3.14, 2.85, 16.6], [1.05, 5.35, 16.64], [3.14, 8.78, 17.46], [3.14, 11.93, 18.56], [1.05, 1.38, 18.62], [3.14, 4.75, 19.35], [1.05, 7.22, 19.41], [1.05, 10.38, 20.51], [3.14, 0.77, 21.33], [1.05, 3.28, 21.37], [3.14, 7.92, 21.81], [1.05, 6.44, 22.44], [3.14, 11.09, 22.89], [1.05, 0.56, 22.92], [3.14, 3.99, 23.74], [3.14, 7.14, 24.84], [1.05, 9.62, 24.9], [3.14, 12.99, 25.63], [1.05, 2.43, 25.69], [1.05, 5.59, 26.73], [3.14, 9.03, 27.6], [1.05, 11.6, 27.8], [3.14, 3.14, 28.06], [1.04, 1.66, 28.75], [3.17, 6.29, 29.04], [1.05, 8.81, 29.18], [3.17, 12.41, 30.13], [3.1, 2.5, 31.02], [1.06, 5.01, 31.06], [7.31, 1.3, 6.68], [5.21, 3.66, 7.21], [5.24, 6.74, 7.92], [7.31, 10.32, 8.74], [5.22, 12.83, 8.78], [7.3, 4.44, 9.31], [5.22, 2.94, 9.99], [7.33, 7.63, 10.22], [5.22, 10.19, 10.27], [7.32, 0.51, 11.15], [7.32, 3.69, 12.28], [5.23, 6.17, 12.34], [7.32, 9.54, 13.07], [5.23, 12.01, 13.13], [5.23, 2.14, 14.23], [7.32, 5.56, 15.05], [5.23, 8.07, 15.09], [7.32, 12.71, 15.53], [5.23, 11.23, 16.16], [7.32, 2.85, 16.6], [5.23, 5.35, 16.64], [7.32, 8.78, 17.46], [7.32, 11.93, 18.56], [5.23, 1.38, 18.62], [7.32, 4.75, 19.35], [5.23, 7.22, 19.41], [5.23, 10.38, 20.51], [7.32, 0.77, 21.33], [5.23, 3.28, 21.37], [7.32, 7.92, 21.81], [5.23, 6.44, 22.44], [7.32, 11.09, 22.89], [5.23, 0.56, 22.92], [7.32, 3.99, 23.74], [7.32, 7.14, 24.84], [5.23, 9.62, 24.9], [7.32, 12.99, 25.63], [5.23, 2.43, 25.69], [5.23, 5.59, 26.71], [7.31, 9.02, 27.6], [5.22, 11.57, 27.76], [7.31, 3.13, 28.0], [5.2, 1.66, 28.72], [7.32, 6.28, 29.02], [5.24, 8.83, 29.19], [7.29, 12.34, 30.1], [7.35, 2.4, 30.86], [5.29, 4.93, 31.11], [11.49, 1.3, 6.68], [9.4, 3.66, 7.21], [9.42, 6.74, 7.92], [11.49, 10.32, 8.74], [9.41, 12.83, 8.78], [11.49, 4.44, 9.31], [9.4, 2.94, 9.99], [11.51, 7.63, 10.22], [9.4, 10.19, 10.27], [11.5, 0.51, 11.15], [11.5, 3.69, 12.28], [9.41, 6.17, 12.34], [11.5, 9.54, 13.07], [9.41, 12.01, 13.13], [9.41, 2.14, 14.23], [11.5, 5.56, 15.05], [9.41, 8.07, 15.09], [11.5, 12.71, 15.53], [9.41, 11.23, 16.16], [11.5, 2.85, 16.6], [9.41, 5.35, 16.64], [11.5, 8.78, 17.46], [11.5, 11.93, 18.56], [9.41, 1.38, 18.62], [11.5, 4.75, 19.35], [9.41, 7.22, 19.41], [9.41, 10.38, 20.51], [11.5, 0.77, 21.33], [9.41, 3.28, 21.37], [11.5, 7.92, 21.81], [9.41, 6.44, 22.44], [11.5, 11.09, 22.89], [9.41, 0.56, 22.92], [11.5, 3.99, 23.74], [11.5, 7.14, 24.84], [9.41, 9.62, 24.9], [11.5, 12.99, 25.63], [9.41, 2.43, 25.69], [9.41, 5.58, 26.71], [11.5, 9.04, 27.61], [9.4, 11.57, 27.76], [11.52, 3.12, 28.07], [9.51, 1.63, 28.76], [11.49, 6.29, 29.02], [9.4, 8.81, 29.19], [11.46, 12.48, 30.1], [11.58, 2.57, 31.05], [9.39, 4.94, 31.07], [4.69, 10.1, 49.33], [4.69, 0.32, 49.35], [4.7, 0.34, 46.24], [4.68, 10.1, 46.24], [4.69, 10.1, 43.13], [4.69, 0.33, 43.13], [4.69, 0.33, 40.02], [4.69, 10.1, 40.02], [4.69, 10.06, 36.81], [4.72, 0.25, 36.79], [5.04, 12.86, 33.56], [4.68, 10.0, 33.69], [10.96, 10.1, 49.33], [10.96, 0.32, 49.35], [10.97, 0.34, 46.24], [10.96, 10.1, 46.24], [10.96, 10.1, 43.13], [10.96, 0.33, 43.13], [10.96, 0.33, 40.02], [10.96, 10.1, 40.02], [10.97, 10.04, 36.81], [10.98, 0.3, 36.86], [10.81, 13.03, 33.8], [10.96, 10.03, 33.69], [1.55, 6.84, 49.33], [1.55, 10.1, 49.35], [1.56, 10.11, 46.24], [1.54, 6.84, 46.24], [1.55, 6.84, 43.13], [1.55, 10.1, 43.13], [1.55, 10.1, 40.02], [1.55, 6.84, 40.02], [1.55, 7.09, 37.0], [1.55, 10.24, 36.95], [1.5, 10.03, 32.56], [1.55, 7.24, 34.04], [4.69, 3.58, 49.33], [4.69, 6.84, 49.35], [4.7, 6.85, 46.24], [4.68, 3.58, 46.24], [4.69, 3.58, 43.13], [4.69, 6.84, 43.13], [4.69, 6.84, 40.02], [4.69, 3.58, 40.02], [4.66, 3.46, 36.91], [4.68, 6.7, 36.88], [4.64, 7.05, 33.79], [4.2, 2.72, 33.77], [7.83, 6.84, 49.33], [7.82, 10.1, 49.35], [7.84, 10.11, 46.24], [7.82, 6.84, 46.24], [7.82, 6.84, 43.13], [7.82, 10.1, 43.13], [7.82, 10.1, 40.02], [7.82, 6.84, 40.02], [7.82, 7.07, 36.98], [7.83, 10.25, 36.91], [7.91, 9.89, 32.62], [7.79, 7.2, 33.99], [10.96, 3.58, 49.33], [10.96, 6.84, 49.35], [10.97, 6.85, 46.24], [10.96, 3.58, 46.24], [10.96, 3.58, 43.13], [10.96, 6.84, 43.13], [10.96, 6.84, 40.02], [10.96, 3.58, 40.02], [10.93, 3.53, 36.99], [10.96, 6.73, 36.86], [10.98, 6.95, 33.69], [10.97, 3.25, 33.92], [1.55, 0.33, 49.33], [1.55, 3.58, 49.35], [1.56, 3.59, 46.24], [1.54, 0.32, 46.24], [1.55, 0.33, 43.13], [1.55, 3.58, 43.13], [1.55, 3.58, 40.02], [1.55, 0.33, 40.02], [1.58, 0.31, 36.92], [1.53, 3.5, 37.07], [1.41, 4.16, 34.25], [1.07, 1.33, 32.8], [7.83, 0.33, 49.33], [7.82, 3.58, 49.35], [7.84, 3.59, 46.24], [7.82, 0.32, 46.24], [7.82, 0.33, 43.13], [7.82, 3.58, 43.13], [7.82, 3.58, 40.02], [7.82, 0.33, 40.02], [7.83, 0.36, 36.89], [7.79, 3.61, 36.99], [7.83, 4.24, 34.09], [7.88, 1.2, 33.5]], "largest_force_eV_per_A": 0.031}, "notes_on_the_results": {"warnings": ["The joined cell has rearranged, moving an atom of Cl in KCl by 1.5 Å, and another search could end elsewhere.", "The crystals have begun to react or mix, and the values include that. These atoms have lost at least half of their shortest bonds to their own crystal, and are bonded to the other: 1 Cl of KCl (from K to La)."]}, "run_times": ["structure search with the learned potential PET-MAD and D3 (240 atoms): 317 s on 16 vCPUs (AMD EPYC).", "r²SCAN+rVV10 potentials and edges of a bulk crystal in our DFT code, 2 runs (2 to 12 atoms): 8 to 10 s each on 16 vCPUs (AMD EPYC, Intel Xeon).", "HSE06 band edges of a bulk crystal in our DFT code, 2 runs (2 to 12 atoms): 7 to 24 s each on 16 vCPUs (AMD EPYC).", "r²SCAN+rVV10 relaxation of a slab in our DFT code (240 atoms): 748 s on 60 vCPUs (Intel Xeon).", "r²SCAN+rVV10 single point of a slab in our DFT code (240 atoms): 228 s on 60 vCPUs (Intel Xeon).", "r²SCAN+rVV10 relaxation of a slab in our DFT code, 2 runs (96 to 144 atoms): 63 to 235 s each on 16 vCPUs (AMD EPYC, Intel Xeon).", "r²SCAN+rVV10 single point of a slab in our DFT code, 2 runs (96 to 144 atoms): 81 to 85 s each on 16 vCPUs (AMD EPYC, Intel Xeon).", "r²SCAN+rVV10 relaxation of a slab in our DFT code, with no result as it stopped with an error, 2 runs: 307 to 445 s each on 16 vCPUs (Intel Xeon).", "r²SCAN+rVV10 single point of a slab in our DFT code, with no result as it stopped with an error, 2 runs: 290 to 302 s each on 16 vCPUs (Intel Xeon)."]}